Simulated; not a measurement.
{"formula": "NiPd3Sb8", "space_group": "R-3", "property": "plasma frequency and Fermi velocity", "method": {"name": "r²SCAN", "program": "The DFT code and BoltzTraP2 26.3.1", "known_error": "In our tests on 28 metals, its plasma frequencies missed the measured ones by 13% in the median and were mostly too high, most of all in the magnets Fe and FeSn, at 1.7 and 2.6 times the measured."}, "notes": ["BoltzTraP2 interpolated the bands from 342 irreducible k-points. The sums over the Fermi surface are at 300 K, without spin–orbit coupling. The plasma frequency is Drude's, unscreened. All electrons are taken to have one mean free path λ, which isn't calculated. Correlations that make electrons heavier are left out."], "values": {"plasma_frequency_eV": 2.77, "rms_fermi_velocity_1e5_m_per_s": 4.68, "resistivity_times_mean_free_path_1e-16_ohm_m2": 31.5, "lowest_plasma_frequency_eV": 2.72, "highest_plasma_frequency_eV": 2.8, "resistivity_times_mean_free_path_along_best_axis_1e-16_ohm_m2": 30.9, "resistivity_times_mean_free_path_along_worst_axis_1e-16_ohm_m2": 32.6}, "structure": {"cell": {"a": 9.124, "c": 11.235}, "sites": [["Ni", "3a", 0, 0, 0], ["Pd", "9e", 0.5, 0, 0], ["Sb", "6c", 0, 0, 0.3744], ["Sb", "18f", 0.0022, 0.2439, 0.1215]], "relaxed_in": "r²SCAN", "starting_structure": "a guess, made by putting other elements into another crystal's structure, and relaxing or resizing it with learned potentials"}, "ground_state": {"method": "r²SCAN", "program": "dft", "energy_above_hull_meV_per_atom": 13, "magnetic_order": "none"}, "notes_on_the_results": {"notes": ["The plasma frequency is 2.80 eV in the ab plane and 2.72 along c, with a root mean square of 2.77. On their own k-mesh, these sums have 0.30 states per eV and atom at the Fermi level.", "The resistivity times λ is 30.9 × 10⁻¹⁶ Ω m² in the ab plane and 32.6 along c, with a harmonic mean of 31.5."]}, "run_times": {"this_property": ["r²SCAN single point with band energies, 5 runs (12 atoms, 196 k-points): from 12 s (bands at 46 k-points) to 37 s (bands at 320 k-points) on 16 vCPUs (AMD EPYC), summing to 2.1 min.", "BoltzTraP2, band interpolation and Boltzmann transport, 3 runs (12 atoms, 7 bands): from 3 s (46 irreducible k-points) to 4 s (342 irreducible k-points) on 4 vCPUs (AMD EPYC), summing to 11 s.", "Together these used 35 vCPU-minutes."]}}